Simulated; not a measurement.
{"property": "nucleation of a metal on a surface: a small cluster, flat against heaped", "metal": "Al", "atoms": 4, "substrate": "monolayer h-BN", "series": ["Al clusters on monolayer h-BN, by the number of atoms", "Clusters of 4 atoms on monolayer h-BN, by the metal", "Clusters of 4 Al atoms, by the substrate"], "slab": "It's one free-standing layer. Its cell has 50 atoms.", "method": "Plane-wave PAW DFT, with a dipole correction, a 2×2 k-mesh and 0.03 eV of Gaussian smearing, from which the energies are extrapolated to none. r²SCAN+rVV10 (cutoff 510 eV) chose the structures. PBEsol (510 eV) and rev-vdW-DF2 (510 eV) relaxed those again wherever they give a value, with no wider search. Each of these has its own lattice constant. HSE06+D3(BJ) (510 eV) gives single points on r²SCAN+rVV10's structures. In the DFT code each final energy had a search for lower electronic states with collinear spins, which doesn't try every magnetic order. There is no spin–orbit, zero-point or thermal term, and no vibrations were calculated. The free atom is in each method's lowest state, which needn't be the real atom's.", "search": "The learned potentials PET-MAD-S v1.6.0 and PET-OMat-S v1.0.0 (with D3) and a third one relaxed 450 random, grown and altered starts, and any that split or came within 4.3 Å of its periodic image was dropped. r²SCAN+rVV10 at 450 eV on a 1×1 k-mesh shifted off Γ began to relax 19 of their low structures, and went on with 8, of which 3 had the full settings. A potential also chose some of the relaxations' steps, but every structure here ends on DFT's own forces (at most 0.06 eV/Å, or 0.08 in the other relaxed methods).", "definitions": "A cluster is heaped if an atom sits on top of others, or stands over 1.2 Å above one and clearly further from the slab, so an upright one counts. Any other is called flat, and can be tilted, puckered or even three-dimensional. Either may be a saddle. One under which a bond of the slab has parted counts apart, as reacted. Reactions, alloying and defects weren't searched for. But for their difference, the energies are of the lower of flat and heaped, and a positive binding is a gain.", "known_errors": "This method missed our own marks against measurements. In r²SCAN+rVV10, dimers' binding on metals had a median error of 47% (0.09 eV; always guessing the measured median gives 34%), too strong in 6 of 14, with the right sign in 10 of 11 changes over 0.1 eV. Lone atoms' binding, nearly all on metals, had a median error of 26% (0.53 eV; always guessing the measured median gives 15%), too strong in 21 of 26, with the right sign in 48 of 62 changes over 0.1 eV. Whether the flat cluster of six is the lower gave the observed wetting in 50 of 59 pairs, and wrongly said 'wets' in 9 and 'does not wet' in 0, while guessing that metals alone are wetted gets 50. No nitride, silica or passivated face was among these. A search of twice the effort from another seed, on 25 random pairs of this sort, ended over 0.1 eV lower for 8 of 129 structures and as much higher for 1 (by at most 1.2 eV, or 11% of that one's binding against free atoms). It found 6 forms that the first hadn't, and missed 3. With a denser mesh (and a metal one layer thicker) or a wider sheet, the binding per atom of 12 clusters of four against free atoms moved by at most 0.09 eV (2%). Heaped less flat moved by at most 0.11 eV (10% of its mean size), but for one case whose new search missed the lowest heap, by 2.0 eV.", "energies_eV": {"heaped less flat, for the whole cluster (positive if flat is lower)": {"r²SCAN+rVV10": -0.04, "PBEsol": -0.25, "rev-vdW-DF2": -0.01, "HSE06+D3(BJ)": -0.06}, "binding per atom, against lone adatoms": {"r²SCAN+rVV10": 1.46, "PBEsol": 1.48, "rev-vdW-DF2": 1.29, "HSE06+D3(BJ)": 1.29}, "binding of the last atom, against a lone adatom": {"r²SCAN+rVV10": 2.17, "PBEsol": 2.28, "rev-vdW-DF2": 1.92}, "energy per atom over the bulk metal": {"r²SCAN+rVV10": 1.98, "PBEsol": 1.97, "rev-vdW-DF2": 1.73}, "binding per atom, against free atoms": {"r²SCAN+rVV10": 1.76, "PBEsol": 1.84, "rev-vdW-DF2": 1.61, "HSE06+D3(BJ)": 1.71}, "binding against two clusters, of 2 and 2 atoms": {"r²SCAN+rVV10": 2.72, "PBEsol": 2.85, "rev-vdW-DF2": 2.32, "HSE06+D3(BJ)": 2.13}}, "agreement_on_the_sign": {"heaped less flat, for the whole cluster (positive if flat is lower)": "too close to tell, as a value is within 0.05 eV of zero", "binding per atom, against lone adatoms": "all 4 methods agree"}, "structures_in_r²SCAN+rVV10": {"surface_cell_ang": [[12.5, 0.0], [6.25, 10.82]], "flat": {"shape": "planar", "raised_atoms": 0, "distances_between_neighbours_ang": [2.54, 2.54, 2.55, 2.55, 2.81], "each_atom's_nearest_in_the_slab_ang": ["N 3.81", "N 3.53", "N 3.84", "N 3.62"], "heights_over_the_clean_slab's_highest_atom_but_H_ang": [3.71, 3.48, 3.74, 3.57], "largest_move_of_a_slab_atom_but_H_ang": 0.1, "bader_charge_e": 0.09, "atoms'_Hirshfeld_moments_muB": [0.7, 0.3, 0.7, 0.3], "moment_of_the_cell_muB": 2.0, "highest_filled_and_lowest_empty_level_on_the_mesh_from_the_vacuum_eV": [-4.76, -4.08], "binding_within_the_cluster_lifted_off_and_frozen_eV": 6.52, "binding_of_that_frozen_cluster_to_the_slab_eV": 0.47, "distance_to_its_periodic_image_ang": 9.1, "atoms_from_its_middle_ang": ["Al -0.71 1.21 0.08", "Al -1.82 -1.07 -0.15", "Al 0.71 -1.21 0.12", "Al 1.82 1.07 -0.06"], "nearest_slab_atoms_ang": ["N -1.82 -1.06 -3.67", "N 1.93 1.10 -3.67", "B -3.07 -1.78 -3.63", "N -0.57 1.11 -3.72", "B -0.56 -1.78 -3.68", "B -1.82 0.39 -3.68", "N 0.68 -1.06 -3.72", "B 1.93 2.55 -3.64", "B 0.68 0.38 -3.70", "B 3.18 0.38 -3.64", "B -0.57 2.55 -3.67", "B 1.93 -1.78 -3.67"]}, "heaped": {"shape": "planar", "raised_atoms": 3, "distances_between_neighbours_ang": [2.5, 2.5, 2.52, 2.52, 2.74], "each_atom's_nearest_in_the_slab_ang": ["B 4.01", "N 4.91", "N 2.17", "B 3.75"], "heights_over_the_clean_slab's_highest_atom_but_H_ang": [3.91, 5.22, 2.48, 3.82], "largest_move_of_a_slab_atom_but_H_ang": 0.32, "bader_charge_e": 0.18, "atoms'_Hirshfeld_moments_muB": [0.0, 0.0, 0.0, 0.0], "moment_of_the_cell_muB": 0.0, "highest_filled_and_lowest_empty_level_on_the_mesh_from_the_vacuum_eV": [-4.27, -3.37], "binding_within_the_cluster_lifted_off_and_frozen_eV": 6.51, "binding_of_that_frozen_cluster_to_the_slab_eV": 0.53, "distance_to_its_periodic_image_ang": 9.1, "atoms_from_its_middle_ang": ["Al -1.82 1.05 0.05", "Al 0.03 -0.01 1.36", "Al -0.03 0.01 -1.38", "Al 1.82 -1.05 -0.03"], "nearest_slab_atoms_ang": ["N -0.06 0.02 -3.54", "B 1.22 -0.71 -3.72", "B -0.06 1.49 -3.75", "B -1.33 -0.71 -3.75"]}}, "states_in_HSE06+D3(BJ)": {"flat": {"moment_of_the_cell_muB": 2.0, "highest_filled_and_lowest_empty_level_on_the_mesh_from_the_vacuum_eV": [-4.81, -3.88]}, "heaped": {"moment_of_the_cell_muB": 0.0, "highest_filled_and_lowest_empty_level_on_the_mesh_from_the_vacuum_eV": [-4.46, -3.17]}, "clean slab": {"band_edges_from_the_vacuum_on_a_3x3_mesh_through_Gamma_eV": [-6.57, -0.9]}, "D3's_part_of_heaped_less_flat_which_can_jump_with_coordination_eV": 0.06}, "lone_adatom": {"binding_against_the_free_atom_eV": {"r²SCAN+rVV10": 0.3, "PBEsol": 0.36, "rev-vdW-DF2": 0.32, "HSE06+D3(BJ)": 0.43}, "in_r²SCAN+rVV10": {"each_atom's_nearest_in_the_slab_ang": ["N 2.65, B 2.99, B 3.01"], "heights_over_the_clean_slab's_highest_atom_but_H_ang": [2.74], "largest_move_of_a_slab_atom_but_H_ang": 0.11, "bader_charge_e": 0.12, "atoms'_Hirshfeld_moments_muB": [0.7], "moment_of_the_cell_muB": 1.0, "highest_filled_and_lowest_empty_level_on_the_mesh_from_the_vacuum_eV": [-3.21, -2.49]}}, "free_atom's_unpaired_electrons": {"r²SCAN+rVV10": 1.0, "PBEsol": 1.0, "rev-vdW-DF2": 1.0, "HSE06+D3(BJ)": 1.0}, "bulk_metal_cohesive_energy_eV": {"r²SCAN+rVV10": 3.74, "PBEsol": 3.81, "rev-vdW-DF2": 3.35}, "clean_slab_in_r²SCAN+rVV10": {"band_edges_from_the_vacuum_on_a_3x3_mesh_through_Gamma_eV": [-6.04, -0.84]}, "other_runs": "Those of the lone adatom, the clean slab and the other references are in this pair's record of two atoms, and each smaller cluster's in its own.", "run_times": ["relaxations with a learned potential, and not DFT, 5 runs (54 atoms): 1 to 15 s each on one shared H100.", "search for a cluster's structures on the learned potential PET-MAD-S v1.6.0 (54 atoms): 191 s on 8 vCPUs (Intel Xeon).", "search for a cluster's structures on the learned potential PET-OMat-S v1.0.0 (54 atoms): 181 s on 8 vCPUs (AMD EPYC).", "r²SCAN+rVV10 points of a first look at a cluster, in the DFT code, 8 runs (54 atoms): 41 to 152 s each on 8 vCPUs (AMD EPYC, AMD EPYC 9755, Intel Xeon).", "r²SCAN+rVV10 points of a first look at a cluster (first steps chosen on PET-MAD-S v1.6.0, corrected to them), in the DFT code, 5 runs (54 atoms): 66 to 216 s each on 8 vCPUs (AMD EPYC, Intel Xeon).", "r²SCAN+rVV10 points of a first look at a cluster (first steps chosen on PET-OMat-S v1.0.0, corrected to them), in the DFT code, 6 runs (54 atoms): 64 to 228 s each on 8 vCPUs (AMD EPYC, Intel Xeon).", "r²SCAN+rVV10 points that relax a cluster (first steps chosen on PET-MAD-S v1.6.0, corrected to them), in the DFT code, 2 runs (54 atoms): 94 to 97 s each on 8 vCPUs (AMD EPYC).", "r²SCAN+rVV10 points that relax a cluster, in the DFT code (54 atoms): 20 s on 8 vCPUs (Intel Xeon).", "r²SCAN+rVV10 points that relax a cluster (first steps chosen on PET-OMat-S v1.0.0, corrected to them), in the DFT code, 3 runs (54 atoms): 209 to 507 s each on 8 vCPUs (AMD EPYC, AMD EPYC 9755, Intel Xeon).", "r²SCAN+rVV10 points that relax a cluster, with the search for lower states (first steps chosen on PET-MAD-S v1.6.0, corrected to them), in the DFT code (54 atoms): 237 s on 16 vCPUs (Intel Xeon).", "r²SCAN+rVV10 points that relax a cluster, with the search for lower states, in the DFT code, 2 runs (54 atoms): 104 to 130 s each on 16 vCPUs (AMD EPYC).", "PBEsol points that relax a cluster, with the search for lower states (first steps chosen on PET-MAD-S v1.6.0, corrected to them), in the DFT code (54 atoms): 105 s on 16 vCPUs (AMD EPYC).", "rev-vdW-DF2 points that relax a cluster, with the search for lower states (first steps chosen on PET-MAD-S v1.6.0, corrected to them), in the DFT code (54 atoms): 179 s on 16 vCPUs (AMD EPYC).", "HSE06+D3(BJ) single point of a cluster on its slab, with the search for lower states, in the DFT code, 2 runs (54 atoms): 670 to 792 s each on 32 vCPUs (AMD EPYC, Intel Xeon).", "r²SCAN+rVV10 single points of a cluster lifted off its slab, with the search for lower states, in the DFT code, 2 runs (4 atoms): 102 to 259 s each on 8 vCPUs (AMD EPYC 9755).", "PBEsol points that relax a cluster, with the search for lower states, in the DFT code (54 atoms): 90 s on 16 vCPUs (AMD EPYC 9755).", "rev-vdW-DF2 points that relax a cluster, with the search for lower states, in the DFT code (54 atoms): 100 s on 16 vCPUs (Intel Xeon)."]}